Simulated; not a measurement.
{"formula": "Sr2GdO4", "space_group": "Pbam", "property": "Bader charges", "method": {"name": "r²SCAN, with Bader's analysis of the density", "program": "our DFT code", "known_error": "In our tests on over 100 crystals, our DFT code's and VASP's mean charges of an element differed by 0.01 e in the median, and by about 0.3 e at most, in perchlorates, where our DFT code's match a calculation with all the electrons."}, "notes": ["Sites are numbered by element in the order of the structure's list, and are given only where an element's atoms differ by 0.05 e or more.", "A Bader charge is not an oxidation state: in a salt it's usually smaller, and in an alloy it also counts how the atoms share the space.", "Our own script averages the atoms' charges, and gives any maximum of the density on a bond between two like atoms of a non-metal or metalloid to those atoms.", "Electrons between the atoms, as in an electride, count as an atom's unless the density has a maximum there.", "The remaining notes are on the crystal's structure and ground state.", "Without a U, r²SCAN can turn an insulating oxide or halide with moments into a metal.", "r²SCAN can give a metal moments that are too large, or that the real one lacks, and can choose the wrong order."], "values": {"mean_charges_e": {"Sr": 1.57, "Gd": 2.12, "O": -1.32}, "charges_of_unlike_sites_e": {"O1": -1.38, "O2": -1.25}, "mean_basin_volumes_Å3": {"Sr": 16.9, "Gd": 14.4, "O": 16.1}}, "structure": {"cell": {"a": 6.186, "b": 10.09, "c": 3.607}, "sites": [["Sr", "4g", 0.0685, 0.3221, 0], ["Gd", "2b", 0, 0, 0.5], ["O", "4g", 0.2278, 0.0477, 0], ["O", "4h", 0.1432, 0.8018, 0.5]], "relaxed_in": "r²SCAN", "starting_structure": "a guess, made by putting other elements into another crystal's structure, and relaxing or resizing it with learned potentials"}, "ground_state": {"method": "r²SCAN", "program": "our DFT code", "energy_above_hull_meV_per_atom": 80, "magnetic_order": "ferromagnetic"}, "run_times": {"this_property": ["Our DFT code, r²SCAN single point with Bader charges (14 atoms, 448 k-points, spin-polarised): 43 s on 16 vCPUs (AMD EPYC)."]}}